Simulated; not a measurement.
{"material": "F-43m GaP(110) on I-42d CuGaSe₂(110)", "family": "junctions of semiconductors and insulators", "design": {"substrate": "CuGaSe2", "film": "GaP", "fit": 1}, "method": "One abrupt interface between two stoichiometric slabs in vacuum, at 0 K, with the film strained to the substrate. Each crystal was relaxed beforehand in r²SCAN+rVV10 in VASP. The learned potential PET-MAD ranked its faces and endings, and with D3 chose the arrangement, and but for a ferromagnet set the film's thinning and inner displacements and each slab's far face, which DFT holds as they are. r²SCAN+rVV10 in our DFT code (PAW, 480 eV, dipole correction) relaxed up to 6 Å on each side of the interface, and the same atoms of each slab alone, for up to three pairs of endings. The values are those of the pair with the highest work of separation less what its two cuts cost in the potential. Band edges are those of the unstrained bulk crystals in HSE06, plus any spin–orbit shift from r²SCAN in VASP, lined up by the atoms' potentials in each slab's middle, and followed to the interface along any field there.", "check_against_measurements": {"summary": "The valence offsets were compared with published measurements on 103 pairs, whatever face was measured, and the conduction offsets on 40, many of them derived from measured gaps. They were 0.91 and 0.93 eV off (root mean square). Half of the valence offsets were within 0.38 eV, but 19 missed by over 1 eV, and the worst by 3.9 eV. Sorted afterwards, those with a face that is said to be made neutral by a partly filled plane, or with a warning of a field, did no better than predicting no change, and those with a gap of over 6 eV were about 1.2 eV off. The work and the dipole are unchecked. About a fifth of the library was added after this comparison: most of its magnets, ordered alloys and semimetals, every crystal of over 24 atoms, and those with Pr, Nd or a noble gas.", "properties": {"valence offset": {"bar": "missed, with a mean error in a change of 0.92 eV, against a bar of 0.35 and 1.76 for predicting no change", "least_change_taken_as_resolved": "0.95 eV"}, "conduction offset": {"bar": "missed, with a mean error in a change of 0.70 eV, against a bar of 0.35 and 1.42 for predicting no change", "least_change_taken_as_resolved": "0.95 eV"}}}, "known_limit": "Our DFT code often warns that a k-mesh, which is shifted off Γ, lacks the crystal's symmetry. For 107 bulk crystals with that warning, the HSE06 gaps were within 0.1 eV of VASP's. Its effect on the slabs is untested.", "warnings": ["Nothing tests whether the two crystals would react, or whether this interface could be grown. Other faces, endings or oxygen contents can give very different values."], "substrate": {"formula": "CuGaSe2", "space_group": "I-42d", "lattice_lengths_A": [5.594, 5.594, 11.04], "face": "(110)", "cells_in_the_ending": 1, "outer_planes_before_relaxing": "CuGaSe₂, CuGaSe₂ at 2.0 Å", "hse06_gap_eV": 1.36, "spin_orbit_coupling_included": true, "bare_ionisation_energy_eV": 5.59, "bare_electron_affinity_eV": 4.23}, "film": {"formula": "GaP", "space_group": "F-43m", "lattice_lengths_A": [5.434, 5.434, 5.434], "face": "(110)", "cells_in_the_ending": 1, "outer_planes_before_relaxing": "GaP, GaP at 1.9 Å", "hse06_gap_eV": 2.21, "spin_orbit_coupling_included": true, "bare_ionisation_energy_eV": 5.8, "bare_electron_affinity_eV": 3.59}, "fit": "2 cells of GaP(110) on 1 of CuGaSe₂(110), with [1-12] along [1-11], in 43.7 Å² and 88 atoms; the film is strained by +2.9% and +1.6% in the plane and −0.9% along its normal", "values": {"valence_offset_eV": -0.19, "conduction_offset_eV": 0.65, "work_of_separation_J_per_m2": 1.56, "shortest_distance_across_A": 2.21, "interface_dipole_eV": 0.01, "alignment": "straddling (type I), with the lower conduction edge in CuGaSe₂ and the higher valence edge in CuGaSe₂"}, "standard_errors": {}, "definitions": {"valence_offset_eV": "The film's valence edge less the substrate's.", "conduction_offset_eV": "The film's conduction edge less the substrate's.", "work_of_separation_J_per_m2": "The energy to part the interface into two relaxed slabs, with the film still strained.", "shortest_distance_across_A": "The shortest distance between an atom of the substrate and one of the film.", "interface_dipole_eV": "How far joining raises the film's levels against the substrate's, from where a common vacuum level puts them."}, "search": ["the learned potential PET-MAD, with D3's dispersion, relaxed 32 placings, and has a work of separation of 1.53 J/m² for this one", "CuGaSe₂ ends, before relaxing and in one cell of its face, in CuGaSe₂, CuGaSe₂ at 2.0 Å", "GaP ends, before relaxing and in one cell of its face, in GaP, GaP at 1.9 Å"], "other_endings": [], "bonding": "shortest distance across 2.21 Å (P–Cu, the film's atom first); contacts within 1.17 times their covalent radii and 0.7 Å of both atoms' shortest: P–Cu 2.3 per nm² at 2.21 Å, P–Ga 2.3 per nm² at 2.35 Å, Ga–Se 4.6 per nm² at 2.46–2.52 Å", "structure": {"cell_A": [[6.791, 0.0, 0.0], [-2.183, 6.431, 0.0], [0.0, 0.0, 56.0]], "symbols": "Se Cu Ga Se Se Cu Ga Se Se Cu Ga Se Se Cu Ga Se Se Cu Ga Se Se Cu Ga Se Se Cu Ga Se Se Cu Ga Se Se Cu Ga Se Se Cu Ga Se Se Cu Ga Se Se Cu Ga Se Ga P Ga P Ga P Ga P Ga P Ga P Ga P Ga P Ga P Ga P Ga P Ga P Ga P Ga P Ga P Ga P Ga P Ga P Ga P Ga P", "substrate_atoms": 48, "positions_from_the_learned_potential_A": [[-1.15, 5.7, 7.68], [5.3, 3.41, 8.28], [3.08, 0.39, 8.26], [3.39, 2.47, 7.34], [0.1, 2.42, 9.69], [2.5, 3.03, 9.48], [6.72, 0.0, 9.68], [2.31, 5.52, 9.69], [3.44, 2.4, 11.62], [1.21, 6.42, 11.63], [-1.07, 3.23, 11.65], [-1.07, 5.65, 11.67], [2.34, 5.64, 13.61], [6.79, 0.0, 13.63], [2.3, 3.22, 13.63], [0.02, 2.4, 13.64], [-1.07, 5.61, 15.59], [5.7, 3.22, 15.61], [3.4, 0.0, 15.61], [3.43, 2.42, 15.62], [0.04, 2.42, 17.57], [2.3, 3.22, 17.58], [6.79, 0.0, 17.58], [2.33, 5.61, 17.6], [3.42, 2.4, 19.55], [3.4, 0.0, 19.56], [5.7, 3.22, 19.56], [-1.05, 5.64, 19.58], [2.34, 5.64, 21.52], [6.79, 0.0, 21.54], [2.3, 3.22, 21.54], [0.02, 2.4, 21.55], [-1.07, 5.61, 23.5], [5.7, 3.22, 23.52], [3.4, 0.0, 23.52], [3.43, 2.42, 23.53], [0.04, 2.42, 25.49], [2.3, 3.21, 25.5], [4.6, 6.43, 25.49], [2.32, 5.61, 25.5], [3.41, 2.39, 27.46], [1.21, 6.42, 27.46], [5.68, 3.23, 27.46], [-1.06, 5.65, 27.47], [2.34, 5.63, 29.41], [-2.14, 6.32, 29.54], [2.42, 3.23, 29.53], [0.07, 2.35, 29.42], [6.53, 0.17, 48.08], [-0.01, 2.42, 48.66], [-1.04, 3.16, 46.65], [-0.98, 5.56, 46.58], [-2.14, 6.38, 44.66], [0.09, 2.36, 44.69], [-1.04, 3.16, 42.78], [-0.98, 5.56, 42.78], [-2.13, 6.38, 40.88], [0.11, 2.34, 40.88], [-1.04, 3.16, 38.97], [-0.98, 5.56, 38.97], [-2.13, 6.38, 37.07], [0.11, 2.34, 37.07], [-1.03, 3.17, 35.18], [-0.98, 5.56, 35.18], [-2.1, 6.36, 33.26], [0.11, 2.33, 33.27], [-1.07, 3.28, 31.48], [-1.04, 5.61, 31.32], [2.05, 3.38, 48.08], [2.29, 5.64, 48.66], [1.27, 6.38, 46.65], [3.51, 2.34, 46.58], [2.35, 3.17, 44.66], [2.39, 5.57, 44.69], [1.27, 6.38, 42.78], [3.5, 2.34, 42.78], [2.36, 3.16, 40.88], [2.41, 5.56, 40.88], [1.27, 6.38, 38.97], [3.5, 2.34, 38.97], [2.36, 3.16, 37.07], [2.41, 5.56, 37.07], [1.27, 6.38, 35.18], [3.5, 2.34, 35.17], [2.35, 3.18, 33.29], [2.43, 5.56, 33.29], [1.18, 6.35, 31.45], [3.51, 2.33, 31.39]], "relaxed_positions_A": [[-1.15, 5.7, 7.68], [5.3, 3.41, 8.28], [3.08, 0.39, 8.26], [3.39, 2.47, 7.34], [0.1, 2.42, 9.69], [2.5, 3.03, 9.48], [6.72, 0.0, 9.68], [2.31, 5.52, 9.69], [3.44, 2.4, 11.62], [1.21, 6.42, 11.63], [-1.07, 3.23, 11.65], [-1.07, 5.65, 11.67], [2.34, 5.64, 13.61], [6.79, 0.0, 13.63], [2.3, 3.22, 13.63], [0.02, 2.4, 13.64], [-1.07, 5.61, 15.59], [5.7, 3.22, 15.61], [3.4, 0.0, 15.61], [3.43, 2.42, 15.62], [0.04, 2.42, 17.57], [2.3, 3.22, 17.58], [6.79, 0.0, 17.58], [2.33, 5.61, 17.6], [3.42, 2.4, 19.55], [3.4, 0.0, 19.56], [5.7, 3.22, 19.56], [-1.05, 5.64, 19.58], [2.34, 5.64, 21.52], [6.79, 0.0, 21.54], [2.3, 3.22, 21.54], [0.02, 2.4, 21.55], [-1.07, 5.61, 23.5], [5.7, 3.22, 23.52], [3.4, 0.0, 23.52], [3.43, 2.42, 23.53], [0.04, 2.42, 25.48], [2.31, 3.21, 25.5], [4.6, 6.42, 25.49], [2.32, 5.61, 25.5], [3.41, 2.39, 27.46], [1.21, 6.42, 27.46], [5.68, 3.23, 27.45], [-1.06, 5.65, 27.48], [2.35, 5.64, 29.4], [-2.13, 6.33, 29.54], [2.41, 3.23, 29.52], [0.07, 2.35, 29.43], [6.54, 0.16, 48.1], [-0.01, 2.42, 48.68], [-1.03, 3.16, 46.67], [-0.98, 5.55, 46.6], [-2.13, 6.38, 44.69], [0.09, 2.35, 44.72], [-1.03, 3.16, 42.8], [-0.98, 5.56, 42.8], [-2.12, 6.38, 40.9], [0.11, 2.34, 40.9], [-1.03, 3.16, 38.99], [-0.98, 5.56, 38.99], [-2.12, 6.38, 37.09], [0.11, 2.34, 37.09], [-1.03, 3.16, 35.19], [-0.98, 5.56, 35.19], [-2.1, 6.36, 33.26], [0.11, 2.33, 33.28], [-1.08, 3.27, 31.47], [-1.04, 5.61, 31.32], [2.05, 3.38, 48.1], [2.3, 5.64, 48.68], [1.27, 6.38, 46.67], [3.51, 2.34, 46.6], [2.35, 3.17, 44.69], [2.4, 5.57, 44.72], [1.27, 6.38, 42.8], [3.51, 2.34, 42.8], [2.36, 3.16, 40.9], [2.42, 5.56, 40.9], [1.27, 6.38, 38.99], [3.51, 2.34, 38.99], [2.36, 3.16, 37.09], [2.42, 5.56, 37.09], [1.27, 6.37, 35.19], [3.51, 2.34, 35.18], [2.35, 3.18, 33.29], [2.43, 5.56, 33.29], [1.19, 6.35, 31.45], [3.5, 2.33, 31.38]], "largest_force_eV_per_A": 0.01}, "run_times": ["structure search with the learned potential PET-MAD and D3 (88 atoms): 207 s on 16 vCPUs (AMD EPYC).", "r²SCAN+rVV10 potentials and edges of a bulk crystal in our DFT code, 2 runs (2 to 8 atoms): 3 to 7 s each on 16 vCPUs (AMD EPYC).", "HSE06 band edges of a bulk crystal in our DFT code, 2 runs (2 to 8 atoms): 8 to 14 s each on 16 vCPUs (AMD EPYC, Intel Xeon).", "r²SCAN+rVV10 relaxation of a slab in our DFT code, 3 runs (40 to 88 atoms): 36 to 250 s each on 16 vCPUs (AMD EPYC, Intel Xeon).", "r²SCAN+rVV10 single point of a slab in our DFT code, 3 runs (40 to 88 atoms): 17 to 206 s each on 16 vCPUs (AMD EPYC)."]}